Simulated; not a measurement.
{"formula": "SiSe2", "space_group": "P2_1/c", "property": "Bader charges", "method": {"name": "r²SCAN+rVV10, with Bader's analysis of the density", "program": "our DFT code", "known_error": "In our tests on over 100 crystals, our DFT code's and VASP's mean charges of an element differed by 0.01 e in the median, and by about 0.3 e at most, in perchlorates, where our DFT code's match a calculation with all the electrons."}, "notes": ["A Bader charge is not an oxidation state: in a salt it's usually smaller, and in an alloy it also counts how the atoms share the space.", "Our own script averages the atoms' charges, and gives any maximum of the density on a bond between two like atoms of a non-metal or metalloid to those atoms.", "The remaining notes are on the crystal's structure and ground state.", "A crystal with this formula and space group has been made, but this one began from another, predicted structure, and needn't have the same arrangement of atoms.", "The gap in r²SCAN+rVV10 is typically 20 to 30% too narrow, by our tests."], "values": {"mean_charges_e": {"Si": 2.21, "Se": -1.11}, "mean_basin_volumes_Å3": {"Si": 8.3, "Se": 37.5}}, "structure": {"cell": {"a": 6.877, "b": 16.45, "c": 11.982, "beta": 90.69}, "sites": [["Si", "4e", 0.1616, 0.1543, 0.2789], ["Si", "4e", 0.1658, 0.5034, 0.2927], ["Si", "4e", 0.3355, 0.1507, 0.7227], ["Si", "4e", 0.336, 0.693, 0.2247], ["Se", "4e", 0.0888, 0.6707, 0.0996], ["Se", "4e", 0.1617, 0.0274, 0.2011], ["Se", "4e", 0.161, 0.2467, 0.1384], ["Se", "4e", 0.2236, 0.1119, 0.8938], ["Se", "4e", 0.281, 0.0347, 0.6219], ["Se", "4e", 0.3324, 0.6092, 0.3757], ["Se", "4e", 0.3379, 0.676, 0.7879], ["Se", "4e", 0.4177, 0.171, 0.3986]], "relaxed_in": "r²SCAN+rVV10", "starting_structure": "a guess, made by putting other elements into another crystal's structure, and relaxing or resizing it with learned potentials"}, "ground_state": {"method": "r²SCAN+rVV10", "program": "our DFT code", "energy_above_hull_meV_per_atom": 0, "magnetic_order": "none"}, "run_times": {"this_property": ["Our DFT code, r²SCAN+rVV10 single point with Bader charges (48 atoms, 36 k-points): 90 s on 16 vCPUs (AMD EPYC)."]}}